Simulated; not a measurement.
{"formula": "CuOs2F12", "space_group": "P-1", "property": "effective masses", "method": {"name": "r²SCAN+rVV10 without spin–orbit coupling or phonons, as the bare bands' conductivity masses, averaged over each edge's carriers at 300 K", "program": "The DFT code and BoltzTraP2 26.3.1"}, "notes": ["A carrier's mass is the harmonic mean over directions.", "The distance to the next band is the least at one k-point, among the states within 0.1 eV of the edge.", "Spin–orbit coupling on its heavy atoms can change the masses markedly.", "The moments are held in their order, which a real crystal may have lost at 300 K. Another order, even of nearly the same energy, can halve or double a heavy mass.", "Values are capped at 50 mₑ. A heavier mass is only rough, and the interpolation's noise can make it far too light.", "The remaining notes are on the crystal's structure and ground state.", "Without a U, the gap in r²SCAN+rVV10 of a compound with moments on an open d shell can be several times too narrow.", "The magnetic orders were compared without spin–orbit coupling, which is strong on Os, and can change which is lowest.", "r²SCAN+rVV10 can choose the wrong magnetic order, or give one to a crystal that really has none."], "caution": "Some of these results are doubtful; see the notes after them.", "values": {"electron_mass_mₑ": "over 50", "electron_masses_by_direction_mₑ": {"along [110]": "over 50", "at 8° from the normal to the ab plane": "over 50", "at 11° from [1−10]": "over 50"}, "electron_mass_within_layers_mₑ": "over 50", "electron_density_of_states_mass_mₑ": 25, "effective_density_of_conduction_states_at_300_K_per_cm3": 3.2e+21, "distance_to_the_next_conduction_band_of_its_spin_eV": 0.89, "hole_mass_mₑ": 15, "hole_masses_by_direction_mₑ": {"at 9° from [011]": 11, "at 15° from [110]": 14, "at 21° from [1−11]": 25}, "hole_mass_within_layers_mₑ": 17, "hole_density_of_states_mass_mₑ": 13, "effective_density_of_valence_states_at_300_K_per_cm3": 1.2e+21, "distance_to_the_next_valence_band_of_its_spin_eV": 0.0}, "structure": {"cell": {"a": 4.946, "b": 5.478, "c": 8.35, "alpha": 104.1, "beta": 90.85, "gamma": 119.43}, "sites": [["Cu", "1a", 0, 0, 0], ["Os", "2i", 0.2407, 0.4915, 0.7444], ["F", "2i", 0.1898, 0.7462, 0.2938], ["F", "2i", 0.2185, 0.7322, 0.9472], ["F", "2i", 0.2286, 0.7369, 0.6322], ["F", "2i", 0.2724, 0.2497, 0.8736], ["F", "2i", 0.2846, 0.2632, 0.5561], ["F", "2i", 0.3009, 0.2604, 0.2025]], "relaxed_in": "r²SCAN+rVV10", "starting_structure": "a guess, made by putting other elements into another crystal's structure, and relaxing or resizing it with learned potentials"}, "ground_state": {"method": "r²SCAN+rVV10", "program": "dft", "energy_above_hull_meV_per_atom": 0, "magnetic_order": "antiferromagnetic"}, "notes_on_the_results": {"notes": ["Electrons: 120 mₑ along [110], 980 at 8° from the normal to the ab plane and 13000 at 11° from [1−10], with a harmonic mean of 320. Within the layers the mass runs from 120 mₑ along [110] to 11000 at 7° from [1−10], with a harmonic mean of 240. Their density-of-states mass, with all bands and valleys, is 25.2 mₑ. At the edge's own wavevector, the next band of its spin lies 0.97 eV higher. Among the states within 0.1 eV of the edge, that vertical distance falls to about 0.89 eV.", "The gap of these bands, 0.96 eV, is well under HSE06's, 3.41, but HSE06 can overstate the gaps of such compounds, so either may be the nearer.", "The magnetic cell is twice as large as the crystal's primitive cell. That folds the bands, so the next band can be the same one, brought from another wavevector."], "on_the_method": {"known_error": "We have no test on magnets or on bands as narrow as its electrons' and holes', whose masses depend strongly on the functional, and whose real carriers often hop as small polarons."}}, "run_times": {"this_property": ["r²SCAN+rVV10 single point with band energies, 6 runs (30 atoms, 112 k-points, spin-polarised): from 28 s (bands at 28 k-points) to 3.6 min (bands at 320 k-points) on 16 vCPUs, summing to 9.3 min.", "BoltzTraP2, band interpolation and Boltzmann transport (30 atoms, 16 bands, 374 irreducible k-points): 11 s on 4 vCPUs (AMD EPYC).", "Together these used 2.5 vCPU-hours."]}}